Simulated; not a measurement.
{"property": "ideal shear strength", "host": "TaN", "host_structure": "rock-salt", "load": "shear on (0 0 1) along [1 1 0]", "series": ["Ideal strengths of rock-salt TaN", "The ideal strength of rock-salt crystals in shear on (0 0 1) along [1 1 0]"], "definition": "The crystal's (0 0 1) planes, whose normal is z, are sheared evenly towards [1 1 0], which is x, with its atoms and the other five stresses relaxed. The ideal strength is the first peak of the true stress against the engineering strain, along a path that keeps the cell's periodicity and the symmetry that the load leaves. It is an upper bound for a crystal with no defects, and real ones usually fail far below it.", "method": "r²SCAN, PBEsol and RPBE each relaxed the crystal and followed its own path, in VASP 6.6.1 (a patched build), in a cell of 2 atoms with 6,859 k-points and Methfessel–Paxton smearing of 0.2 eV. All values are from plane waves to 600 eV and the PAW datasets Ta_sv_GW and N_GW_new. Stresses were corrected for the basis's Pulay stress. An optimiser of ours relaxed whatever the load's symmetry leaves free, until what was left should change the stress by about 1% or 0.02 GPa, though a point, even the peak, can be some 6% high where the crystal is about to give way. The highest point was then nudged, within that symmetry, and relaxed again more tightly. A fall of under 2% or 0.12 GPa isn't counted as a peak. The peak is the highest calculated point, so its strain can be off by half a step, and its stress can be about 2% low. The runs had no spin, and at the highest stress a start from parallel moments found no lower state. There is no spin–orbit coupling, zero-point motion or temperature.", "known_errors": "On the cases calculated so far, the main method missed its check against published measurements, most of them taken from abstracts or at second hand: a crystal's lowest limit in shear differed from the stress at an indenter's first pop-in by 38% (1.9 GPa) at the median of 22 crystals, and was the higher in 12, and the order was right in 83% of the pairs whose measurements differ by over 30%. In a sample of cases, a finer k-mesh with less smearing moved most peaks by under 1%, but several metals' by up to 7%. Where a curve pauses, the mesh can also decide whether that pause counts as the first peak, and so change the value severalfold. Single points in a second code, our DFT code, on the same structures gave most peak stresses within 2%, and all over 1 GPa within 6%. A metal's first slope is less certain than its peak. ", "doubts": ["Some of these results are doubtful; see the notes after them."], "peak_stress_GPa": {"r2SCAN": 26.7, "PBEsol": 28.3, "RPBE": 23.1}, "agreement": "The methods span 5.2 GPa, or 20% of their mean size.", "strain_at_the_peak_percent": {"r2SCAN": 42.0, "PBEsol": 42.0, "RPBE": 38.5}, "how_the_path_ends": {"r2SCAN, PBEsol and RPBE": "The stress passes through a smooth peak."}, "earlier_instability": "Whether a distortion that the path forbids sets in earlier wasn't tested.", "peak_stress_over_modulus_under_this_load_r2SCAN": 0.59, "unstrained_crystal": {"space_group": "Fm-3m (225)", "conventional_cell_to_which_the_indices_refer": {"r2SCAN": {"a_ang": 4.396}, "PBEsol": {"a_ang": 4.377}, "RPBE": {"a_ang": 4.439}}, "modulus_under_this_load_from_the_elastic_constants_r2SCAN_GPa": 45, "the_same_from_a_parabola_through_the_path's_first_three_points_r2SCAN_GPa": 44, "structure_r2SCAN": {"cell_ang": [[1.554, 1.554, 2.198], [1.554, -1.554, 2.198], [3.108, 0.0, 0.0]], "atoms_ang": ["Ta 0.000 0.000 0.000", "N 3.108 0.000 2.198"]}}, "path_r2SCAN": {"columns": ["strain_percent", "stress_GPa", "energy_meV_per_atom", "volume_change_percent", "strain_along_z_percent", "the_Ta–N_bond_that_stretches_most_ang"], "rows": ["0.0 | 0.0 | 0.0 | 0.0 | 0.0 | 2.198", "1.4 | 0.63 | 0.3 | 0.0 | 0.0 | 2.198", "3.5 | 1.67 | 1.9 | 0.0 | 0.0 | 2.199", "7.0 | 3.91 | 8.2 | 0.1 | 0.0 | 2.204", "10.5 | 5.72 | 19.4 | 0.2 | 0.1 | 2.213", "14.0 | 7.31 | 34.2 | 0.3 | 0.2 | 2.224", "15.8 | 7.64 | 42.7 | 0.3 | 0.2 | 2.23", "16.6 | 7.7 | 47.0 | 0.4 | 0.3 | 2.234", "17.5 | 7.81 | 51.4 | 0.4 | 0.3 | 2.237", "21.0 | 9.59 | 70.9 | 0.5 | 0.3 | 2.253", "24.5 | 12.6 | 96.7 | 0.6 | 0.4 | 2.272", "28.0 | 16.1 | 131.1 | 0.7 | 0.6 | 2.295", "31.5 | 19.5 | 174.2 | 0.8 | 0.9 | 2.324", "35.0 | 23.0 | 225.6 | 1.1 | 1.5 | 2.359", "38.5 | 25.9 | 285.4 | 1.6 | 2.3 | 2.403", "40.2 | 26.6 | 317.4 | 2.1 | 3.0 | 2.432", "42.0 | 26.7 | 349.9 | 2.6 | 4.0 | 2.465", "42.9 | 26.4 | 365.8 | 3.0 | 4.7 | 2.486", "43.8 | 25.1 | 380.9 | 3.7 | 6.1 | 2.523"]}, "path_PBEsol_strain_percent_and_stress_GPa": "0.0 0.0; 1.4 0.79; 3.5 2.07; 7.0 4.74; 10.5 6.99; 14.0 8.99; 15.8 9.59; 16.6 9.72; 17.5 9.84; 21.0 11.4; 24.5 14.2; 28.0 17.6; 31.5 20.9; 35.0 24.3; 38.5 27.2; 42.0 28.3; 43.8 27.8; 45.5 -2.76", "path_RPBE_strain_percent_and_stress_GPa": "0.0 0.0; 1.4 0.65; 3.5 1.72; 7.0 3.95; 10.5 5.84; 14.0 7.54; 15.8 8.0; 16.6 8.12; 17.5 8.25; 21.0 9.87; 24.5 12.6; 28.0 15.7; 31.5 18.6; 35.0 21.4; 38.5 23.1; 40.2 23.1; 42.0 20.7", "at_the_highest_stress_r2SCAN": {"space_group": "C2/m (12)", "stresses_xx_yy_zz_yz_xz_xy_GPa_tension_positive": [0.0, 0.0, -0.01, 0.0, 26.7, 0.0], "bonds_in_the_cell_with_their_lengths_unstrained_and_here_ang": ["2 Ta–N: 2.20 to 2.46", "4 Ta–N: 2.20 to 2.18"], "structure": {"cell_ang": [[2.474, 1.537, 2.285], [2.474, -1.537, 2.285], [3.102, 0.0, 0.0]], "atoms_ang": ["Ta 0.000 0.000 0.000", "N 4.025 0.000 2.285"]}}, "notes_on_the_results": {"doubts": ["In r²SCAN this structure is unstable, or nearly so, even with no load: its lowest phonon is 9.84i THz at q = (1, 0, 0), and its stiffness's least eigenvalue 45 GPa. So the values are those of a crystal that may distort only as far as its cell and symmetry allow.", "The peak is far out, so a distortion that the path forbids may well set in much earlier."]}, "run_times": ["r²SCAN relaxation of the crystal, in VASP (2 atoms): 257 s on 16 vCPUs (AMD EPYC).", "r²SCAN relaxations along the path, in VASP, 4 runs (2 atoms): 219 to 1,502 s each on 16 vCPUs (AMD EPYC, Intel Xeon).", "r²SCAN single point at the peak, and a trial of moments, in VASP (2 atoms): 583 s on 16 vCPUs (AMD EPYC).", "r²SCAN phonons and stiffness of the unstrained crystal, in VASP (32 atoms): 1,301 s on 32 vCPUs (AMD EPYC).", "PBEsol relaxation of the crystal, in VASP (2 atoms): 36 s on 16 vCPUs (AMD EPYC).", "PBEsol relaxations along the path, in VASP, 2 runs (2 atoms): 1,133 to 1,261 s each on 16 vCPUs (AMD EPYC, Intel Xeon).", "RPBE relaxation of the crystal, in VASP (2 atoms): 27 s on 16 vCPUs (AMD EPYC).", "RPBE relaxations along the path, in VASP (2 atoms): 1,320 s on 16 vCPUs (Intel Xeon)."]}